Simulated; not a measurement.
{"reaction": "HfI4 + cyclo[OSiH2OSiH2] → Hf(OSiH2OSiH2I)I3", "site": "cyclo[OSiH2OSiH2] stands for a siloxane ring of two Si. The surface is silica.", "what": "Exchange, which opens the ring. It breaks Hf–I and Si–O, and makes Hf–O and Si–I.", "about": "In area-selective deposition, unwanted growth often starts at a few sites or flaws of the surface that should stay bare. This is one first reaction at such a site, of a precursor, a fragment of one, an inhibitor, a co-reactant or a by-product. The second reactant is a small molecule that stands for one site of a surface, and its other groups only cap the bonds that would go on into the solid. It's free in the gas, so it lacks the solid's stiffness, crowding and neighbouring sites, and a cap that bends round and binds can set a value or a trend. Each molecule is taken as a monomer, though some dimerise, as many of Al's do. The entropies and rates are those of two free molecules, so they don't give a chance of sticking to a surface. The reaction was listed by rule, so the same pair may react faster in another way, and its molecules may never have been made. A complex may be held by a cap, and needn't be the lowest. Formulas show which atoms were joined at the start, and no multiple bonds.", "method": {"program": "PySCF 2.15.1, in Gaussian basis sets with density fitting. Elements beyond Kr have scalar-relativistic core potentials, and lighter ones no relativity.", "search": "The learned potential OrbMol-v2 searched each molecule's shapes, conformers and spins. It sought the path from random guesses with the bonds half made, and by drawing the free molecules together, and followed each saddle down on both sides. Isomers of one complex are taken to interconvert freely.", "structures": "The lowest few forms of each molecule and the lowest path's saddles were relaxed in ωB97X-D3(BJ), in def2-TZVP with def2-SVP on C and H. So were that path's intermediates, and the reactants' complex and the deepest one where the potential binds them by over 34 kJ/mol, in one whole spin. That functional also gave the harmonic vibrations (by finite differences), the dipoles, the Mayer bond orders and the Hirshfeld charges, whose free atoms are spherical, spin-restricted Hartree–Fock ones.", "energies": "Single points on those structures in def2-TZVPD, with no counterpoise correction. ωB97M-V is the main method, and each molecule has the spin that is lowest in it. Open shells are unrestricted, and so is a singlet saddle, pair's complex or molecule with a partly filled d shell, where ωB97X-D3(BJ) finds that lower. Those states were tested for stability only in that functional, from which the others start. The d⁰ molecules of Cr, Ru and Os were tested too, unless a doubt says otherwise, but are taken as open shells only where all four functionals prefer that by 8 kJ/mol or more, since exact exchange favours it. Other singlet molecules are restricted and untested. r²SCAN has no exact exchange, and usually puts barriers too low. Spin–orbit coupling is left out, but for the levels of free O, OH and halogen atoms, which are from separate first-order PBE0 runs in our DFT code.", "thermal_terms": "Ideal gases at 1 bar, of rigid rotors with unscaled harmonic vibrations, each in one conformer. The entropy of modes under about 100 cm⁻¹ is damped by Grimme's formula. All the methods share these terms.", "rates": "Transition-state theory from the free reactants over each saddle, with Eckart's tunnelling. That is in series with their meeting, as hard spheres 5 Å across, and with the products' parting, by detailed balance with such a meeting (or for a single product, with its falling apart at kT/h). They're forward rates, in the limit of high pressure, with any complex in a steady state. An error of 10 kJ/mol changes one eightfold at 300 °C. The shared entropies' error can be tenfold too, and isn't in the spread."}, "known_errors": ["Against measurements on small molecules, ωB97M-V missed three of our five marks. Its reaction enthalpies are off by 7 kJ/mol on average (8%) in 27 cases with no transition metal, which passed, and by 20 (24%) in 14 with one, which missed. Its 16 rates of abstraction are off threefold on average, which passed. Its 12 other rates are off twentyfold, and their changes between like cases by 106%, which missed. The worst are its only two of transition metals: Ti(NMe2)4 with NH3 is ten million times too slow, for no known reason, and Fe(CO)4 with H2, which changes spin, 20,000 times too fast. Its 20 activation energies are off by 7 kJ/mol (42%), which missed. In that order CCSD(T), which lacks that Ti case, is off by 6%, 16%, elevenfold, eightfold and 21%. Four more cases have no calculated rate. Nearly all the rates are of silanes and germanes, and none is of Mo, W, Ru, Rh or Ir, nor of an exchange between centres, a silylation, an addition to an oxo or a transfer of O.", "In 47 random cases with a rate, most of them small, a separate search from other random starts gave one over ten times higher in 1 (2%), by 300,000 times, and over ten times lower in 2.", "DFT refines only the potential's lowest saddle for a stage, unless that fails. ", "No site's model was checked against a measurement on a surface. So a small difference between two sites may be chance."], "molecules": {"HfI4": {"spin": "singlet", "reacting_bonds": ["Hf–I 2.64 Å, order 1.26"], "charges_e": ["Hf +0.39"], "dipole_D": 0.0, "symmetry_number": 12}, "cyclo[OSiH2OSiH2]": {"spin": "singlet", "reacting_bonds": ["Si–O 1.68 Å, order 1.06"], "charges_e": ["Si +0.50"], "dipole_D": 0.0, "symmetry_number": 4}, "Hf(OSiH2OSiH2I)I3": {"spin": "singlet", "reacting_bonds": ["Hf–O 1.92 Å, order 1.06", "Si–I 2.46 Å, order 1.01"], "charges_e": ["Hf +0.48", "Si +0.40"], "dipole_D": 4.76, "symmetry_number": 1}}, "the_parted_bond_in_the_product": "Hf–I 3.12 Å, order 0.32", "reaction_enthalpy_at_298_K_kJ_mol": {"ωB97M-V": -130.4, "PW6B95-D3(BJ)": -126.4, "PBE0-D3(BJ)": -129.6, "r²SCAN-D4": -120.6, "range": "9.8 kJ/mol, 8% of their mean size", "signs": "agree"}, "of_which_zero_point_kJ_mol": 2.4, "reaction_entropy_at_298_K_J_mol_K": -139.5, "ωB97M-V_reaction_free_energy_at_1_bar_kJ_mol": {"100 °C": -77.3, "200 °C": -61.9, "300 °C": -46.6, "400 °C": -31.3}, "paths": [{"whole_spin": "singlet", "tries": 192, "path": "The lowest found. A lower one may exist.", "stages": [{"saddle_between": "the reactants' complex and the product, by descents in DFT", "imaginary_mode_cm-1": "128i", "enthalpy_over_the_free_reactants_at_298_K_kJ_mol": {"ωB97M-V": -44.4, "PW6B95-D3(BJ)": -47.2, "PBE0-D3(BJ)": -47.5, "r²SCAN-D4": -36.7, "range": "10.8 kJ/mol, 25% of their mean size", "signs": "agree"}, "of_which_zero_point_kJ_mol": 2.4, "entropy_at_298_K_J_mol_K": -156.8, "parting": ["Hf–I 2.88 Å, order 0.59", "Si–O 2.00 Å, order 0.48"], "forming": ["Hf–O 2.04 Å, order 0.67", "Si–I 2.64 Å, order 0.74"], "charge_on_the_first_reactants_atoms_e": 0.09, "structure_Å": "Hf 0.00 0.00 0.00; I -2.12 -1.64 -0.04; I -0.61 0.68 -2.74; I -0.05 0.57 2.64; I 2.24 -1.35 -0.40; O 0.20 4.21 -1.00; Si 0.13 3.47 0.47; H -1.20 3.58 1.11; H 1.24 3.82 1.38; O 0.36 1.99 -0.28; Si 0.56 2.94 -2.03; H 0.09 3.53 -3.31; H 1.98 2.57 -2.14"}], "lowest_complexes_found": [{"what": "the reactants' complex", "enthalpy_over_the_free_reactants_at_298_K_kJ_mol": {"ωB97M-V": -91.4, "PW6B95-D3(BJ)": -92.8, "PBE0-D3(BJ)": -87.3, "r²SCAN-D4": -74.8, "range": "18.0 kJ/mol, 21% of their mean size", "signs": "agree"}, "entropy_at_298_K_J_mol_K": -154.2, "parting": ["Hf–I 2.72 Å, order 1.00", "Si–O 1.73 Å, order 0.81"], "forming": ["Hf–O 2.18 Å, order 0.42", "Si–I 3.36 Å, order 0.14"], "other_bonds_between_the_two": ["I–Si 3.36 Å, order 0.14"], "charge_on_the_first_reactants_atoms_e": -0.06}]}], "rates": {"°C": [100, 200, 300, 400], "log10_rate_constant_cm3_per_molecule_and_s": {"ωB97M-V": [-9.6, -9.9, -10.4, -10.9], "PW6B95-D3(BJ)": [-9.6, -9.8, -10.2, -10.7], "PBE0-D3(BJ)": [-9.6, -9.7, -10.2, -10.7], "r²SCAN-D4": [-9.9, -10.5, -11.1, -11.5], "range": [0.3, 0.8, 0.9, 0.8]}, "ωB97M-V_log10_chance_per_collision": [0.0, -0.3, -0.9, -1.4], "ωB97M-V_limited_at_300_°C_by": "a saddle", "ωB97M-V_tunnelling_factor_at_the_highest_saddle": [1.0, 1.0, 1.0, 1.0]}, "doubts": ["Some of these results are doubtful; see the notes after them."], "notes_on_the_results": {"doubts": ["In the product the new group has bent back and binds the metal again (Hf–I 3.12 Å, order 0.32), which lowers its enthalpy and entropy. A surface may not allow that, unless it's by a neighbouring group of the site itself.", "Its highest saddle lies below the free reactants in electronic energy, where transition-state theory overstates the rate. No barrier was sought on the way into the complex before it.", "In the product the parted bond is only 0.48 Å longer than it was, so some of it remains, as a bridge or as in a σ complex."]}, "run_times": ["search over shapes, conformers and spins, with the learned potential OrbMol-v2, 3 runs (5 to 13 atoms): 14 to 56 s each on 4 vCPUs (AMD EPYC).", "ωB97X-D3(BJ) relaxations and vibrations, and single points in four functionals, in PySCF, 2 runs (5 to 8 atoms): 87 to 308 s each on 8 vCPUs (AMD EPYC).", "ωB97X-D3(BJ) relaxations and vibrations, and single points in four functionals, in PySCF (13 atoms): 2,678 s on 16 vCPUs (AMD EPYC).", "search for a reaction's path, with the learned potential OrbMol-v2, 2 runs (13 atoms): 159 to 478 s each on 16 vCPUs (AMD EPYC, Intel Xeon).", "ωB97X-D3(BJ) saddle search and vibrations, and single points in four functionals, in PySCF (13 atoms): 5,057 s on 16 vCPUs (Intel Xeon).", "ωB97X-D3(BJ) relaxation of a complex, its vibrations, and single points in four functionals, in PySCF (13 atoms): 2,455 s on 16 vCPUs (Intel Xeon)."]}